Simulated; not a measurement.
{"material": "P6₃/mcm Ti₅Si₃(10-10) on F-43m CdSe(110)", "family": "metals on semiconductors and insulators", "design": {"substrate": "CdSe F-43m", "film": "Ti5Si3", "fit": 1}, "method": "One abrupt interface between two stoichiometric slabs in vacuum, at 0 K, with the film strained to the substrate. Each crystal was relaxed beforehand in r²SCAN+rVV10 in VASP. The learned potential PET-MAD ranked its faces and endings, and with D3 chose the arrangement, and but for a ferromagnet set the film's thinning and inner displacements and each slab's far face, which DFT holds as they are. r²SCAN+rVV10 in our DFT code (PAW, 480 eV, dipole correction) relaxed up to 6 Å on each side of the interface, and the same atoms of each slab alone, for up to three pairs of endings. The values are those of the pair with the highest work of separation less what its two cuts cost in the potential. Band edges are those of the unstrained bulk crystals in HSE06, plus any spin–orbit shift from r²SCAN in VASP, lined up by the atoms' potentials in each slab's middle, and followed to the interface along any field there.", "check_against_measurements": {"summary": "The barriers were compared with published measurements on 249 pairs, whatever face was measured and with a pair's two barriers related by its measured gap, and were 0.45 eV off for electrons and 0.53 for holes (root mean square), with the largest misses on wide gaps. Their differences between two substrates under one metal beat predicting none, though for electrons only narrowly without the gaps of over 5 eV, but those between two metals on one substrate didn't: they were 0.44 eV off against 0.38, though 70% of those measured at 0.2 eV or more had the right sign. The works were compared with those of 62 pairs, mostly from liquid drops on ceramics or glass and then raised by 28% (the median by which the solid metals' calculated surface energies exceed their liquids' measured surface tensions), and were 0.76 J/m² too high on average, most of all on nitrides, SiC and diamond, and their differences were worse than predicting none (1.04 against 0.54 J/m²). The dipole is unchecked. Where two metals' barriers were calculated to differ by 0.65 eV or more, the measured difference was typically a third of that, so a ranking of metals is the calculation's, and may not hold in real contacts. The 25 electron barriers that were calculated at 0.6 eV or less, with 1.5 eV or more for holes, were 0.5 eV too low on average. About a fifth of the library was added after this comparison: most of its magnets, ordered alloys and semimetals, every crystal of over 24 atoms, and those with Pr, Nd or a noble gas. Eleven electron barriers with those metals, seven of them Cr's, were then 0.77 eV off, or 0.43 without Cr on BN, which was 2.2 eV too low. Three more were stopped unfinished.", "properties": {"electron barrier": {"bar": "missed, with an error in a change of substrate of 0.63 eV, against a bar of 0.40 and 1.31 for predicting no change", "least_change_taken_as_resolved": "0.65 eV"}, "hole barrier": {"bar": "missed, with an error in a change of substrate of 0.80 eV, against a bar of 0.40 and 1.71 for predicting no change", "least_change_taken_as_resolved": "0.8 eV"}}, "failed": {"a barrier's change between two metals on one substrate": "an error of 0.44 eV, against a bar of 0.40 and 0.38 for predicting no change", "work of separation": "an error in a change of 1.04 J/m², against a bar of 0.45 and 0.54 for predicting no change"}}, "warnings": ["Nothing tests whether the two crystals would react, or whether this interface could be grown. Other faces, endings or oxygen contents can give very different values."], "caution": "Some of these results are doubtful; see the notes after them.", "substrate": {"formula": "CdSe", "space_group": "F-43m", "lattice_lengths_A": [6.111, 6.111, 6.111], "face": "(110)", "cells_in_the_ending": 1, "outer_planes_before_relaxing": "CdSe, CdSe at 2.2 Å", "hse06_gap_eV": 1.39, "spin_orbit_coupling_included": true, "bare_ionisation_energy_eV": 6.18, "bare_electron_affinity_eV": 4.79}, "film": {"formula": "Ti5Si3", "space_group": "P6_3/mcm", "lattice_lengths_A": [7.44, 7.44, 5.104], "face": "(10-10)", "cells_in_the_ending": 1, "outer_planes_before_relaxing": "Ti₂, Ti₂ at 0.5 Å, Si₂ at 0.9 Å, Si₂ at 2.3 Å", "bare_work_function_eV": 3.71}, "fit": "2 cells of Ti₅Si₃(10-10) on 3 of CdSe(110), with [1-210] along [1-1-2], in 79.2 Å² and 130 atoms; the film is strained by +3.7% and +0.6% in the plane and −0.9% along its normal", "values": {"electron_barrier_eV": -0.33, "hole_barrier_eV": 1.72, "work_of_separation_J_per_m2": 2.17, "shortest_distance_across_A": 2.53, "interface_dipole_eV": -0.75}, "standard_errors": {"electron_barrier_eV": 0.33, "hole_barrier_eV": 0.33}, "definitions": {"electron_barrier_eV": "The substrate's conduction edge less the Fermi level.", "hole_barrier_eV": "The Fermi level less the substrate's valence edge.", "work_of_separation_J_per_m2": "The energy to part the interface into two relaxed slabs, with the film still strained.", "shortest_distance_across_A": "The shortest distance between an atom of the substrate and one of the film.", "interface_dipole_eV": "How far joining raises the film's levels against the substrate's, from where a common vacuum level puts them.", "standard_errors": "Rough allowances for tied endings, a field in a slab or charge in r²SCAN's bands. They aren't statistical, and leave out the method's own error."}, "search": ["the learned potential PET-MAD, with D3's dispersion, relaxed 30 placings of 3 pairs of endings, and has a work of separation of 2.17 J/m² for this one", "CdSe ends, before relaxing and in one cell of its face, in CdSe, CdSe at 2.2 Å", "Ti₅Si₃ ends, before relaxing and in one cell of its face, in Ti₂, Ti₂ at 0.5 Å, Si₂ at 0.9 Å, Si₂ at 2.3 Å"], "other_endings": ["in the same DFT with Ti₅Si₃ ending in Si₂, Ti₂ at 0.4 Å, Ti₂ at 0.9 Å, Ti₂Si₂ at 2.5 Å, which ranks 0.78 J/m² behind: electron barrier 0.03 eV, hole barrier 1.36 eV, dipole −0.14 eV and work of separation 1.45 J/m²", "in the same DFT with Ti₅Si₃ ending in Ti₂Si₂, Ti₂ at 1.6 Å, Ti₂ at 2.1 Å, Si₂ at 2.5 Å, which ranks 0.81 J/m² behind: electron barrier −0.35 eV, hole barrier 1.74 eV, dipole −0.45 eV and work of separation 1.36 J/m²"], "bonding": "shortest distance across 2.53 Å (Ti–Se, the film's atom first); contacts within 1.17 times their covalent radii and 0.7 Å of both atoms' shortest: Ti–Se 10.1 per nm² at 2.53–2.69 Å, Ti–Cd 6.3 per nm² at 2.66–2.88 Å, Si–Cd 2.5 per nm² at 2.92–2.96 Å", "structure": {"cell_A": [[4.321, 6.111, 0.0], [-8.642, 6.111, 0.0], [0.0, 0.0, 48.0]], "symbols": "Cd Se Cd Se Cd Se Cd Se Cd Se Cd Se Cd Se Cd Se Cd Se Cd Se Cd Se Cd Se Cd Se Cd Se Cd Se Cd Se Cd Se Cd Se Cd Se Cd Se Cd Se Cd Se Cd Se Cd Se Cd Se Cd Se Cd Se Cd Se Cd Se Cd Se Cd Se Cd Se Cd Se Ti Ti Si Si Ti Ti Ti Ti Si Si Si Si Ti Ti Ti Ti Ti Ti Si Si Ti Ti Ti Ti Si Si Si Si Ti Ti Ti Ti Ti Ti Si Si Ti Ti Ti Ti Si Si Si Si Ti Ti Ti Ti Ti Ti Si Si Ti Ti Ti Ti Si Si Si Si Ti Ti Ti Ti", "substrate_atoms": 66, "positions_from_the_learned_potential_A": [[-4.32, 6.59, 7.31], [-2.15, 7.8, 6.57], [-2.16, 9.18, 8.8], [-4.32, 10.71, 8.97], [-4.32, 6.15, 11.13], [-2.16, 7.68, 11.04], [-2.16, 9.17, 13.23], [-4.32, 10.69, 13.23], [-4.32, 6.11, 15.39], [-2.16, 7.64, 15.39], [-2.16, 9.17, 17.55], [-4.32, 10.69, 17.55], [-4.32, 6.11, 19.71], [-2.16, 7.64, 19.71], [-2.16, 9.17, 21.87], [-4.32, 10.69, 21.87], [-4.32, 6.17, 23.95], [-2.17, 7.68, 24.09], [-2.16, 9.25, 26.2], [-4.31, 10.76, 26.16], [-4.11, 5.48, 28.42], [-1.71, 8.35, 28.73], [0.0, 0.48, 7.31], [-6.48, 7.8, 6.57], [2.17, 3.07, 8.8], [0.0, 4.6, 8.97], [0.01, 0.04, 11.13], [-6.48, 7.68, 11.04], [2.16, 3.06, 13.23], [-0.0, 4.58, 13.23], [0.0, 0.0, 15.39], [-6.48, 7.64, 15.39], [2.16, 3.06, 17.55], [-0.0, 4.58, 17.55], [-0.0, 0.0, 19.71], [-6.48, 7.64, 19.71], [2.16, 3.06, 21.87], [-0.0, 4.58, 21.87], [-0.0, 0.03, 23.97], [-6.49, 7.65, 24.04], [-6.43, 9.19, 26.15], [0.03, 4.65, 26.19], [3.57, 5.49, 28.5], [-6.88, 8.0, 28.48], [0.0, 6.59, 7.31], [-2.15, 1.69, 6.57], [-2.16, 3.07, 8.8], [-4.32, 4.6, 8.97], [0.01, 6.15, 11.13], [-2.16, 1.57, 11.04], [-2.16, 3.06, 13.23], [-4.32, 4.58, 13.23], [0.0, 6.11, 15.39], [2.16, 7.64, 15.39], [-2.16, 3.06, 17.55], [-4.32, 4.58, 17.55], [0.0, 6.11, 19.71], [-2.16, 1.53, 19.71], [-2.16, 3.06, 21.87], [-4.32, 4.58, 21.87], [-0.04, 6.13, 24.0], [2.15, 7.62, 24.04], [-2.07, 3.04, 26.15], [-4.26, 4.53, 26.02], [-0.78, 5.53, 28.49], [-2.45, 1.95, 28.68], [0.2, 6.05, 41.36], [-0.02, 1.15, 41.36], [-2.64, 2.02, 41.43], [2.82, 5.18, 41.43], [-1.53, 3.6, 39.84], [1.71, 3.6, 39.84], [-4.23, 11.24, 39.31], [2.25, 6.65, 39.31], [0.32, 1.64, 38.95], [-0.14, 5.56, 38.95], [-2.3, 2.51, 37.57], [2.48, 4.68, 37.57], [-6.39, 8.18, 37.2], [0.09, 3.6, 37.2], [-0.45, 0.54, 36.67], [0.64, 6.66, 36.67], [-2.06, 2.85, 35.08], [2.22, 4.33, 35.09], [-0.53, 5.03, 35.08], [0.71, 2.16, 35.08], [0.63, 6.67, 33.53], [-0.49, 0.51, 33.57], [-6.4, 8.18, 32.93], [0.07, 3.59, 32.96], [2.41, 4.71, 32.62], [-2.34, 2.49, 32.58], [-0.09, 5.57, 31.21], [0.27, 1.63, 31.28], [-4.23, 11.24, 31.12], [2.28, 6.64, 30.82], [1.76, 3.59, 30.38], [-1.59, 3.57, 30.42], [-4.12, 9.1, 41.36], [-4.34, 4.21, 41.36], [-6.96, 5.08, 41.43], [-1.5, 8.23, 41.43], [-5.85, 6.65, 39.84], [-2.61, 6.66, 39.84], [0.09, 8.18, 39.31], [-2.07, 9.71, 39.31], [-4.0, 4.69, 38.95], [-4.46, 8.61, 38.95], [-6.62, 5.57, 37.57], [-1.84, 7.74, 37.57], [-2.07, 5.13, 37.2], [-4.23, 6.65, 37.2], [-4.78, 3.59, 36.67], [-3.68, 9.71, 36.67], [-6.36, 5.92, 35.1], [-2.08, 7.4, 35.08], [-4.85, 8.09, 35.08], [-3.61, 5.22, 35.08], [-3.66, 9.72, 33.55], [-4.77, 3.57, 33.54], [-2.07, 5.13, 32.94], [-4.21, 6.65, 32.96], [-1.81, 7.76, 32.58], [-6.55, 5.53, 32.63], [-4.46, 8.63, 31.21], [-4.01, 4.65, 31.23], [0.1, 8.19, 30.72], [-2.08, 9.72, 30.83], [-2.61, 6.67, 30.43], [-5.9, 6.67, 30.39]], "relaxed_positions_A": [[-4.32, 6.59, 7.31], [-2.15, 7.8, 6.57], [-2.16, 9.18, 8.8], [-4.32, 10.71, 8.97], [-4.32, 6.15, 11.13], [-2.16, 7.68, 11.04], [-2.16, 9.17, 13.23], [-4.32, 10.69, 13.23], [-4.32, 6.11, 15.39], [-2.16, 7.64, 15.39], [-2.16, 9.17, 17.55], [-4.32, 10.69, 17.55], [-4.32, 6.11, 19.71], [-2.16, 7.64, 19.71], [-2.16, 9.17, 21.87], [-4.32, 10.69, 21.87], [-4.33, 6.16, 23.98], [-2.16, 7.65, 24.05], [-2.12, 9.2, 26.17], [-4.22, 10.77, 26.14], [-4.21, 5.55, 28.41], [-1.7, 8.3, 28.71], [0.0, 0.48, 7.31], [-6.48, 7.8, 6.57], [2.17, 3.07, 8.8], [0.0, 4.6, 8.97], [0.01, 0.04, 11.13], [-6.48, 7.68, 11.04], [2.16, 3.06, 13.23], [0.0, 4.58, 13.23], [0.0, 0.0, 15.39], [-6.48, 7.64, 15.39], [2.16, 3.06, 17.55], [0.0, 4.58, 17.55], [0.0, 0.0, 19.71], [-6.48, 7.64, 19.71], [2.16, 3.06, 21.87], [0.0, 4.58, 21.87], [0.04, 0.05, 23.98], [-6.46, 7.69, 24.05], [-6.35, 9.28, 26.18], [0.03, 4.62, 26.16], [4.46, 5.58, 28.61], [-6.88, 8.09, 28.44], [0.0, 6.59, 7.31], [-2.15, 1.69, 6.57], [-2.16, 3.07, 8.8], [-4.32, 4.6, 8.97], [0.01, 6.15, 11.13], [-2.16, 1.57, 11.04], [-2.16, 3.06, 13.23], [-4.32, 4.58, 13.23], [0.0, 6.11, 15.39], [2.16, 7.64, 15.39], [-2.16, 3.06, 17.55], [-4.32, 4.58, 17.55], [0.0, 6.11, 19.71], [-2.16, 1.53, 19.71], [-2.16, 3.06, 21.87], [-4.32, 4.58, 21.87], [-0.02, 6.12, 24.01], [2.17, 7.6, 24.02], [-2.07, 2.98, 26.18], [-4.24, 4.51, 26.02], [-1.0, 5.49, 28.42], [-2.46, 1.93, 28.69], [0.17, 6.04, 41.42], [-0.05, 1.14, 41.42], [-2.67, 2.01, 41.48], [2.79, 5.17, 41.48], [-1.56, 3.59, 39.9], [1.68, 3.59, 39.9], [-4.26, 11.23, 39.36], [2.22, 6.65, 39.36], [0.29, 1.63, 39.01], [-0.17, 5.55, 39.01], [-2.33, 2.5, 37.62], [2.45, 4.68, 37.62], [-6.42, 8.17, 37.26], [0.06, 3.59, 37.25], [-0.48, 0.53, 36.73], [0.61, 6.65, 36.73], [-2.08, 2.85, 35.12], [2.16, 4.32, 35.14], [-0.58, 5.04, 35.13], [0.68, 2.14, 35.13], [0.57, 6.66, 33.56], [-0.51, 0.5, 33.62], [-6.43, 8.17, 32.96], [0.03, 3.6, 33.01], [2.35, 4.72, 32.67], [-2.34, 2.44, 32.61], [-0.11, 5.54, 31.21], [0.2, 1.63, 31.31], [-4.26, 11.22, 31.22], [2.25, 6.61, 30.76], [1.74, 3.56, 30.43], [-1.67, 3.58, 30.45], [-4.15, 9.09, 41.42], [-4.37, 4.2, 41.42], [-6.99, 5.07, 41.48], [-1.53, 8.22, 41.48], [-5.88, 6.64, 39.9], [-2.64, 6.65, 39.9], [0.06, 8.17, 39.36], [-2.1, 9.7, 39.36], [-4.03, 4.69, 39.01], [-4.49, 8.6, 39.01], [-6.65, 5.56, 37.62], [-1.87, 7.73, 37.62], [-2.1, 5.12, 37.26], [-4.26, 6.65, 37.25], [-4.81, 3.59, 36.73], [-3.71, 9.71, 36.73], [-6.36, 5.92, 35.14], [-2.12, 7.38, 35.11], [-4.88, 8.09, 35.12], [-3.63, 5.2, 35.12], [-3.69, 9.71, 33.58], [-4.77, 3.56, 33.57], [-2.09, 5.12, 32.94], [-4.23, 6.65, 32.98], [-1.83, 7.77, 32.6], [-6.55, 5.51, 32.67], [-4.47, 8.62, 31.25], [-4.09, 4.66, 31.24], [0.08, 8.19, 30.7], [-2.13, 9.73, 30.78], [-2.65, 6.67, 30.45], [-5.96, 6.67, 30.42]], "largest_force_eV_per_A": 0.04}, "notes_on_the_results": {"known_limit": "The crystals have begun to react or mix, which the values include, where atoms have lost at least half of their shortest bonds to their own crystal and are bonded to the other: 1 Cd of CdSe (from Se to Ti) and 1 Se of CdSe (from Cd to Ti). Against measurements of liquid metals on crystals with a gap, this method's works of separation did worse than predicting no change. They are those of ideal, clean faces, and can be many times the measured ones, above all on diamond, SiC and nitrides. Where a line on other endings gives only their values, their warnings weren't printed. Such an ending may have a field, charge in its bands, next to no gap or rearranged atoms, as about half of those in a test of junctions did. Our DFT code often warns that a k-mesh, which is shifted off Γ, lacks the crystal's symmetry. For 107 bulk crystals with that warning, the HSE06 gaps were within 0.1 eV of VASP's. Its effect on the slabs is untested.", "warnings": ["The Fermi level has reached r²SCAN's own conduction band, whose carriers hold it back, so the barriers are less sure. The edges are read just behind the relaxed atoms.", "A negative barrier's size isn't reliable, since the edges were corrected after the charge had settled, and the k-mesh misses the band's extremum. It means that there is little or no barrier, and that the other is about the gap."]}, "run_times": ["structure search with the learned potential PET-MAD and D3 (130 atoms): 286 s on 16 vCPUs (AMD EPYC).", "r²SCAN+rVV10 potentials and edges of a bulk crystal in our DFT code (2 atoms): 6 s on 16 vCPUs (Intel Xeon).", "HSE06 band edges of a bulk crystal in our DFT code (2 atoms): 11 s on 16 vCPUs (Intel Xeon).", "r²SCAN+rVV10 relaxation of a slab in our DFT code, 7 runs (64 to 130 atoms): 35 to 1,143 s each on 16 vCPUs (AMD EPYC, Intel Xeon).", "r²SCAN+rVV10 single point of a slab in our DFT code, 7 runs (64 to 130 atoms): 43 to 553 s each on 16 vCPUs (AMD EPYC, Intel Xeon)."]}